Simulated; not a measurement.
{"reaction": "MoOCl3 + Al(C2H5)3 → MoO(C2H5)Cl2 + Al(C2H5)2Cl", "what": "Exchange of ligands in the gas: Cl on Mo changes places with C2H5 on the Al of Al(C2H5)3.", "about": "One reaction of two uncharged molecules in the gas. The first is a precursor for atomic layer or chemical vapour deposition, a fragment of one or the product of its earlier exchanges, and the other a co-reactant, etchant, by-product or radical that it may meet. Such reactions run where doses overlap, and are only analogues of those on a surface. The reaction was listed by rule, so the same pair may react faster in another way, and its molecules may never have been made. Each is taken as a monomer, though some, such as BH3 and many of Al's, dimerise. Formulas show which atoms are joined, and no multiple bonds.", "method": {"program": "PySCF 2.15.1, in Gaussian basis sets with density fitting. Elements beyond Kr have scalar-relativistic core potentials, and lighter ones no relativity.", "search": "The learned potential OrbMol-v2 searched each molecule's shapes, conformers and spins. It sought the path from random guesses with the bonds half made, and by drawing the free molecules together, and followed each saddle down on both sides. Isomers of one complex are taken to interconvert freely.", "structures": "The lowest few forms of each molecule and the lowest path's saddles were relaxed in ωB97X-D3(BJ), in def2-TZVP with def2-SVP on C and H. So were that path's intermediates, and the reactants' complex and the deepest one where the potential binds them by over 34 kJ/mol, in one whole spin. That functional also gave the harmonic vibrations (by finite differences), the dipoles, the Mayer bond orders and the Hirshfeld charges, whose free atoms are spherical, spin-restricted Hartree–Fock ones.", "energies": "Single points on those structures in def2-TZVPD, with no counterpoise correction. ωB97M-V is the main method, and each molecule has the spin that is lowest in it. Open shells are unrestricted, and so is a singlet saddle, pair's complex or molecule with a partly filled d shell, where ωB97X-D3(BJ) finds that lower. Those states were tested for stability only in that functional, from which the others start. The d⁰ molecules of Cr, Ru and Os were tested too, unless a doubt says otherwise, but are taken as open shells only where all four functionals prefer that by 8 kJ/mol or more, since exact exchange favours it. Other singlet molecules are restricted and untested. r²SCAN has no exact exchange, and usually puts barriers too low. Spin–orbit coupling is left out, but for the levels of free O, OH and halogen atoms, which are from separate first-order PBE0 runs in our DFT code.", "CCSD(T)": "On restricted Hartree–Fock orbitals with a frozen core, in def2-TZVPP, plus MP2's change on going to def2-QZVPP. It isn't extrapolated to a complete basis. Transition metals' outer s and p shells, and the d shells of Ga to Br and In to I, are correlated in these valence bases with no counterpoise correction, which overbinds their saddles and complexes (by up to 26 kJ/mol, or 39%, in a few tests in MP2).", "thermal_terms": "Ideal gases at 1 bar, of rigid rotors with unscaled harmonic vibrations, each in one conformer. The entropy of modes under about 100 cm⁻¹ is damped by Grimme's formula. All the methods share these terms.", "rates": "Transition-state theory from the free reactants over each saddle, with Eckart's tunnelling. That is in series with their meeting, as hard spheres 5 Å across, and with the products' parting, by detailed balance with such a meeting (or for a single product, with its falling apart at kT/h). They're forward rates, in the limit of high pressure, with any complex in a steady state. An error of 10 kJ/mol changes one eightfold at 300 °C. The shared entropies' error can be tenfold too, and isn't in the spread."}, "known_errors": ["Against measurements on small molecules, ωB97M-V missed three of our five marks. Its reaction enthalpies are off by 7 kJ/mol on average (8%) in 27 cases with no transition metal, which passed, and by 20 (24%) in 14 with one, which missed. Its 16 rates of abstraction are off threefold on average, which passed. Its 12 other rates are off twentyfold, and their changes between like cases by 106%, which missed. The worst are its only two of transition metals: Ti(NMe2)4 with NH3 is ten million times too slow, for no known reason, and Fe(CO)4 with H2, which changes spin, 20,000 times too fast. Its 20 activation energies are off by 7 kJ/mol (42%), which missed. In that order CCSD(T), which lacks that Ti case, is off by 6%, 16%, elevenfold, eightfold and 21%. Four more cases have no calculated rate. Nearly all the rates are of silanes and germanes, and none is of Mo, W, Ru, Rh or Ir, nor of an exchange between centres, a silylation, an addition to an oxo or a transfer of O.", "In 47 random cases with a rate, most of them small, a separate search from other random starts gave one over ten times higher in 1 (2%), by 300,000 times, and over ten times lower in 2.", "DFT refines only the potential's lowest saddle for a stage, unless that fails. "], "molecules": {"MoOCl3": {"spin": "doublet", "reacting_bonds": ["Mo–Cl 2.24 Å, order 1.09"], "charges_e": ["Mo +0.76"], "dipole_D": 0.93, "symmetry_number": 1}, "Al(C2H5)3": {"spin": "singlet", "reacting_bonds": ["Al–C 1.96 Å, order 1.03"], "charges_e": ["Al +0.57"], "dipole_D": 0.0, "symmetry_number": 3}, "MoO(C2H5)Cl2": {"spin": "doublet", "reacting_bonds": ["Mo–C 2.08 Å, order 1.09"], "charges_e": ["Mo +0.74"], "dipole_D": 1.42, "symmetry_number": 1}, "Al(C2H5)2Cl": {"spin": "singlet", "reacting_bonds": ["Al–Cl 2.11 Å, order 1.14"], "charges_e": ["Al +0.56"], "dipole_D": 2.16, "symmetry_number": 2}}, "reaction_enthalpy_at_298_K_kJ_mol": {"ωB97M-V": -100.6, "PW6B95-D3(BJ)": -96.4, "PBE0-D3(BJ)": -97.2, "r²SCAN-D4": -94.4, "CCSD(T)": -104.7, "range": "10.3 kJ/mol, 10% of their mean size", "signs": "agree"}, "of_which_zero_point_kJ_mol": 3.5, "reaction_entropy_at_298_K_J_mol_K": -2.7, "ωB97M-V_reaction_free_energy_at_1_bar_kJ_mol": {"100 °C": -100.0, "200 °C": -100.4, "300 °C": -100.9, "400 °C": -101.4}, "paths": [{"whole_spin": "doublet", "tries": 352, "path": "The lowest that one search found. A lower one may exist.", "another_search": "Those tries were in two searches, of which the other gave a path that DFT didn't confirm whole.", "stages": [{"no_barrier": "On the potential the free reactants can fall together into the products' complex with no barrier. ωB97X-D3(BJ) single points at 24 places on that approach, from -8 to -146 kJ/mol over those molecules in their lowest spins, show none over 4 kJ/mol, though one between two of them wouldn't show, and that functional and basis tend to bind more than ωB97M-V does."}], "lowest_complexes_found": [{"what": "the products' complex", "enthalpy_over_the_free_reactants_at_298_K_kJ_mol": {"ωB97M-V": -197.3, "PW6B95-D3(BJ)": -204.0, "PBE0-D3(BJ)": -198.3, "r²SCAN-D4": -196.1, "range": "7.9 kJ/mol, 4% of their mean size", "signs": "agree"}, "entropy_at_298_K_J_mol_K": -213.9, "parting": ["Mo–Cl 2.53 Å, order 0.62", "Al–C 4.10 Å, order 0.00"], "forming": ["Mo–C 2.08 Å, order 1.10", "Al–Cl 2.30 Å, order 0.57"], "other_bonds_between_the_two": ["O–Al 1.89 Å, order 0.58"], "charge_on_the_first_reactants_atoms_e": -0.07, "spin_on_them": 0.97}, {"what": "an intermediate with both the old and the new bonds, off the path that was found", "enthalpy_over_the_free_reactants_at_298_K_kJ_mol": {"ωB97M-V": -114.6, "PW6B95-D3(BJ)": -117.6, "PBE0-D3(BJ)": -115.6, "r²SCAN-D4": -107.0, "range": "10.6 kJ/mol, 9% of their mean size", "signs": "agree"}, "entropy_at_298_K_J_mol_K": -207.6, "parting": ["Mo–Cl 2.47 Å, order 0.63", "Al–C 2.26 Å, order 0.32"], "forming": ["Mo–C 2.23 Å, order 0.75", "Al–Cl 2.24 Å, order 0.65"], "charge_on_the_first_reactants_atoms_e": -0.08, "spin_on_them": 0.96}, {"what": "the reactants' complex", "enthalpy_over_the_free_reactants_at_298_K_kJ_mol": {"ωB97M-V": -45.4, "PW6B95-D3(BJ)": -54.5, "PBE0-D3(BJ)": -51.5, "r²SCAN-D4": -55.7, "range": "10.3 kJ/mol, 20% of their mean size", "signs": "agree"}, "entropy_at_298_K_J_mol_K": -192.3, "parting": ["Mo–Cl 2.24 Å, order 1.12", "Al–C 1.98 Å, order 0.95"], "forming": ["Mo–C 3.55 Å, order 0.00", "Al–Cl 4.59 Å, order 0.00"], "other_bonds_between_the_two": ["Mo–H 2.19 Å, order 0.12", "O–Al 2.11 Å, order 0.28"], "charge_on_the_first_reactants_atoms_e": 0.13, "spin_on_them": 1.0}]}], "rates": {"no_saddle": "The methods enter only by the reaction's free energy, so their agreement says nothing of the rate's error.", "°C": [100, 200, 300, 400], "log10_rate_constant_cm3_per_molecule_and_s": {"hard spheres": [-9.6, -9.5, -9.5, -9.5]}, "ωB97M-V_log10_chance_per_collision": [0.0, 0.0, 0.0, 0.0], "ωB97M-V_limited_at_300_°C_by": "the reactants' meeting, so this is only a ceiling, and the need to line up can make the real rate far lower"}, "run_times": ["search over shapes, conformers and spins, with the learned potential OrbMol-v2, 4 runs (5 to 22 atoms): 16 to 98 s each on 4 vCPUs (AMD EPYC).", "ωB97X-D3(BJ) relaxations and vibrations, and single points in four functionals, in PySCF (5 atoms): 859 s on 16 vCPUs (AMD EPYC).", "ωB97X-D3(BJ) relaxations and vibrations, and single points in four functionals, in PySCF, 3 runs (11 to 22 atoms): 462 to 1,018 s each on 8 vCPUs (AMD EPYC).", "search for a reaction's path, with the learned potential OrbMol-v2, 2 runs (27 atoms): 854 to 2,404 s each on 16 vCPUs (AMD EPYC, Intel Xeon).", "ωB97X-D3(BJ) single points along a path, and a saddle search from its top, in PySCF (27 atoms): 29,146 s on 16 vCPUs (Intel Xeon).", "ωB97X-D3(BJ) saddle search and vibrations, and single points in four functionals, in PySCF (27 atoms): 5,327 s on 16 vCPUs (AMD EPYC).", "ωB97X-D3(BJ) relaxation of a complex, its vibrations, and single points in four functionals, in PySCF, 5 runs (27 atoms): 7,222 to 11,960 s each on 16 vCPUs (AMD EPYC, Intel Xeon).", "ωB97X-V relaxation of a complex, its vibrations, and single points in four functionals, in PySCF (27 atoms): 8,829 s on 32 vCPUs (AMD EPYC).", "ωB97X-D3(BJ) single points along a path, in PySCF (27 atoms): 5,818 s on 16 vCPUs (AMD EPYC).", "CCSD(T) in a triple-zeta basis, and MP2 in that and a quadruple-zeta one, in PySCF, 2 runs (5 to 16 atoms): 795 to 1,049 s each on 16 vCPUs (AMD EPYC).", "CCSD(T) in a triple-zeta basis, and MP2 in that and a quadruple-zeta one, in PySCF, 2 runs (11 to 22 atoms): 1,993 to 4,504 s each on 32 vCPUs (AMD EPYC)."]}